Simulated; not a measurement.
{"formula": "Rb2NbBr6", "space_group": "I4/mmm", "property": "effective masses", "method": {"name": "r²SCAN+rVV10 without spin–orbit coupling or phonons, as the bare bands' conductivity masses, averaged over each edge's carriers at 300 K", "program": "The DFT code and BoltzTraP2 26.3.1", "known_error": "We have no test on magnets or on bands as narrow as its holes', whose masses depend strongly on the functional, and whose real carriers often hop as small polarons."}, "notes": ["A carrier's mass is the harmonic mean over directions.", "The distance to the next band is the least at one k-point, among the states within 0.1 eV of the edge.", "The masses are averaged over magnetic domains.", "The moments are held in their order, which a real crystal may have lost at 300 K. Another order, even of nearly the same energy, can halve or double a heavy mass.", "Values are capped at 50 mₑ. A heavier mass is only rough, and the interpolation's noise can make it far too light.", "The remaining notes are on the crystal's structure and ground state.", "Without a U, the gap in r²SCAN+rVV10 of a compound with moments on an open d shell can be several times too narrow.", "r²SCAN+rVV10 can choose the wrong magnetic order, or give one to a crystal that really has none."], "caution": "Some of these results are doubtful; see the notes after them.", "values": {"electron_mass_mₑ": 1.5, "electron_masses_by_direction_mₑ": {"in the ab plane": 1.9, "along c": 1.1}, "electron_density_of_states_mass_mₑ": 2.4, "effective_density_of_conduction_states_at_300_K_per_cm3": 9.1e+19, "distance_to_the_next_conduction_band_of_its_spin_eV": 0.06, "hole_mass_mₑ": 21, "hole_masses_by_direction_mₑ": {"in the ab plane": 16, "along c": "over 50"}, "hole_density_of_states_mass_mₑ": 10, "effective_density_of_valence_states_at_300_K_per_cm3": 8.2e+20, "distance_to_the_next_valence_band_of_its_spin_eV": 1.48}, "structure": {"cell": {"a": 7.628, "c": 9.951}, "sites": [["Rb", "4d", 0, 0.5, 0.25], ["Nb", "2a", 0, 0, 0], ["Br", "4e", 0, 0, 0.2544], ["Br", "8h", 0.2412, 0.2412, 0]], "relaxed_in": "r²SCAN+rVV10", "starting_structure": "a guess, made by putting other elements into another crystal's structure, and relaxing or resizing it with learned potentials"}, "ground_state": {"method": "r²SCAN+rVV10", "program": "dft", "energy_above_hull_meV_per_atom": 0, "magnetic_order": "antiferromagnetic"}, "notes_on_the_results": {"notes": ["Holes: 15.5 mₑ in the ab plane and 79 along c, with a harmonic mean of 21.2. Their density-of-states mass, with all bands and valleys, is 10.2 mₑ. At the edge's own wavevector, the next band of its spin lies 1.54 eV lower. Among the states within 0.1 eV of the edge, that vertical distance falls to about 1.48 eV.", "The gap of these bands, 0.36 eV, is well under HSE06's, 1.45, so their edges may be other states than the real ones, or have other shapes.", "The magnetic cell is twice as large as the crystal's primitive cell. That folds the bands, so the next band can be the same one, brought from another wavevector."]}, "run_times": {"this_property": ["r²SCAN+rVV10 single point with band energies, 6 runs (18 atoms, 64 k-points, spin-polarised): from 24 s (bands at 1 k-point) to 1.9 min (bands at 320 k-points) on 16 vCPUs, summing to 5.1 min.", "BoltzTraP2, band interpolation and Boltzmann transport (18 atoms, 8 bands, 313 irreducible k-points): 5 s on 4 vCPUs (Intel Xeon).", "Together these used 82 vCPU-minutes."]}}